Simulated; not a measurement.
{"formula": "Fr4HfTe4", "space_group": "I-42m", "property": "relaxed structure and formation energy", "method": {"name": "r²SCAN+rVV10", "program": "dft", "known_error": "On compounds with a large volume per atom in our tests, it missed measured formation enthalpies by 0.06 eV per atom and volumes by 1.7% on average."}, "notes": ["A learned potential took the relaxation's first steps, and DFT finished it. No distortion of lower symmetry was looked for, except any that an order of spins or orbitals brings, so the crystal may be unstable against one.", "The values with spin–orbit coupling rest on a further run, with no atom moved. All the others leave it out.", "The hull is built from a list of measured and predicted phases of these elements, in the same method. Most of those were relaxed by a learned potential and then loosely by DFT, which in a few left the potential's cell as it was.", "Our list of phases has no other structure of this formula, so none was compared.", "Nearly all the compounds of Fr from which the hull is built are copies of like elements' compounds, so a missing competing phase is likelier than usual.", "Francium has no stable isotope, so this crystal is radioactive.", "The gap in r²SCAN+rVV10 is typically 20 to 30% too narrow, by our tests.", "With spin–orbit coupling a gap in r²SCAN+rVV10 is usually too narrow, so it needn't be nearer the real one than the gap without."], "values": {"formation_energy_eV_per_atom": -1.196, "energy_above_hull_meV_per_atom": 0, "band_gap_eV": 2.55, "gap_is_direct": true, "least_direct_gap_eV": 2.55, "density_g_per_cm3": 5.61, "volume_Å3_per_atom": 51.96, "magnetic_order": "none", "formation_energy_with_spin_orbit_eV_per_atom": -1.197, "band_gap_with_spin_orbit_eV": 2.33, "least_direct_gap_with_spin_orbit_eV": 2.33, "dimensions_of_bonding": 3, "is_polar": false, "nearest_neighbours_Å": {"Hf–Te": 2.72, "Fr–Te": 3.92}, "neighbours": {"Fr": "6 Te at 3.92 to 4.05 Å and 1 Hf at 4.02 Å [FrTe₆ octahedron, angles 66 to 112°]", "Hf": "4 Te at 2.72 Å [HfTe₄ tetrahedron]", "Te": "1 Hf at 2.72 Å and 6 Fr at 3.92 to 4.05 Å"}, "lowest_mixture_of_other_formulas": [{"formula": "Fr2HfTe3", "space_group": "Cmcm", "share_of_atoms": 0.667, "formation_energy_eV_per_atom": -1.187, "structure_is_by_analogy": true}, {"formula": "Fr2Te", "space_group": "Pnma", "share_of_atoms": 0.333, "formation_energy_eV_per_atom": -1.177, "structure_is_by_analogy": true}], "energy_above_that_mixture_meV_per_atom": -13}, "structure": {"cell": {"a": 7.772, "c": 15.485}, "sites": [["Fr", "8i", 0.1956, 0.1956, 0.3566], ["Hf", "2a", 0, 0, 0], ["Te", "8i", 0.2006, 0.2006, 0.1033]], "relaxed_in": "r²SCAN+rVV10", "before_relaxation": {"source": "a guess, made by putting other elements into another crystal's structure, with its cell estimated from like compounds, by learned potentials and a fit to DFT's volumes", "space_group": "I-42m", "cell": {"a": 7.872, "c": 15.498}, "sites": [["Fr", "8i", 0.1973, 0.1973, 0.3597], ["Hf", "2a", 0, 0, 0], ["Te", "8i", 0.2005, 0.2005, 0.1057]]}}, "notes_on_the_results": {"notes": ["The formation energy is relative to bcc Fr (a calculated form, as the solid has never been made), hcp Hf and trigonal Te.", "The relaxed crystal is itself among the listed phases, one built by analogy with a form of Cs₄HfTe₄.", "No moments survive from a start with parallel spins.", "The band gap is direct, at the zone-boundary point k = (0, 0, 1). Here k is in the reciprocal axes of the conventional cell."]}, "run_times": {"relaxation_and_ground_state": ["The learned potential PET-MAD, first guess at the structure, which DFT may not use (9 atoms): 10 s on 4 vCPUs (AMD EPYC).", "r²SCAN+rVV10 single point, 2 runs (9 atoms, 16 k-points): 69 s and 2.8 min (spin-polarised) on 4 vCPUs (Intel Xeon).", "r²SCAN+rVV10 relaxation (9 atoms, 16 k-points, 6 steps): 4.9 min on 4 vCPUs (Intel Xeon).", "r²SCAN+rVV10 relaxation (9 atoms, 5×5×5 k-mesh, 2 steps): 40 s on 16 vCPUs (Intel Xeon).", "r²SCAN+rVV10 single point with band energies (9 atoms, 3×3×3 k-mesh, bands at 41 k-points): 50 s on 16 vCPUs (Intel Xeon).", "r²SCAN+rVV10 single point with band energies, 2 runs (9 atoms, 3×3×3 k-mesh): 72 s (bands at 12 k-points) and 98 s (bands at 14 k-points) on 4 vCPUs (Intel Xeon).", "r²SCAN+rVV10+SOC single point with band energies, 2 runs (9 atoms, 16 k-points): 2.1 min (bands at 8 k-points) and 6.5 min (with a search for the band edges over many further k-points) on 16 vCPUs (Intel Xeon).", "Together these used 3.5 vCPU-hours."]}}